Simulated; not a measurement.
{"material": "Fm-3m SrSe(100) on P4₂/m PdS(001)", "family": "junctions of semiconductors and insulators", "design": {"substrate": "PdS", "film": "SrSe", "fit": 1}, "method": "One abrupt interface between two stoichiometric slabs in vacuum, at 0 K, with the film strained to the substrate. Indices are on the axes of each space group's standard setting. Each crystal was relaxed beforehand in r²SCAN+rVV10 in VASP. The learned potential PET-MAD ranked its faces and endings, and with D3 chose the arrangement, and but for magnetic metals and some other magnets set the film's thinning and inner displacements and each slab's far face, which DFT holds as they are. r²SCAN+rVV10 in our DFT code (PAW, 480 eV, dipole correction) relaxed up to 6 Å on each side of the interface, and the same atoms of each slab alone, for up to three pairs of endings. The values are those of the pair with the highest work of separation less the cost of its two cuts, which is the potential's less what the bare slabs gain in DFT. Band edges are those of the unstrained bulk crystals in HSE06, plus any spin–orbit shift from r²SCAN in VASP, lined up by the atoms' potentials in each slab's middle, and followed to the interface along any field there.", "check_against_measurements": {"summary": "The valence offsets were compared with published measurements on 103 pairs, whatever face was measured, and the conduction offsets on 40, many of them derived from measured gaps. They were 0.91 and 0.93 eV off (root mean square). Half of the valence offsets were within 0.38 eV, but 19 missed by over 1 eV, and the worst by 3.9 eV. Sorted afterwards, those with a face that is said to be made neutral by a partly filled plane, or with a warning of a field, did no better than predicting no change, and those with a gap of over 6 eV were about 1.2 eV off. The work and the dipole are unchecked. About a fifth of the library was added after this comparison: most of its magnets, ordered alloys and semimetals, every crystal of over 24 atoms, and those with Pr, Nd or a noble gas.", "properties": {"valence offset": {"bar": "missed, with a mean error in a change of 0.92 eV, against a bar of 0.35 and 1.76 for predicting no change", "least_change_taken_as_resolved": "0.95 eV"}, "conduction offset": {"bar": "missed, with a mean error in a change of 0.70 eV, against a bar of 0.35 and 1.42 for predicting no change", "least_change_taken_as_resolved": "0.95 eV"}}}, "known_limit": "Our DFT code often warns that a k-mesh, which is shifted off Γ, lacks the crystal's symmetry. For 107 bulk crystals with that warning, the HSE06 gaps were within 0.1 eV of VASP's. Its effect on the slabs is untested.", "warnings": ["Nothing tests how far the two crystals would react in time, or whether this interface could be grown. Other faces, endings or oxygen contents can give very different values."], "caution": "Some of these results are doubtful; see the notes after them.", "substrate": {"formula": "PdS", "space_group": "P4_2/m", "lattice_lengths_A": [6.448, 6.448, 6.615], "face": "(001)", "cells_in_the_ending": 2, "outer_planes_before_relaxing": "Pd₃, Pd₂S₈ at 1.7 Å", "on_the_relaxed_bare_face": "each element's outermost atom lies at a depth of 0.0 Å for Pd and 0.3 Å for S", "hse06_gap_eV": 0.88, "r2scan_rvv10_gap_without_spin_orbit_coupling_eV": 0.17, "spin_orbit_coupling_included": true, "bare_ionisation_energy_eV": 6.26, "bare_electron_affinity_eV": 5.38}, "film": {"formula": "SrSe", "space_group": "Fm-3m", "lattice_lengths_A": [6.251, 6.251, 6.251], "face": "(100)", "cells_in_the_ending": 1, "outer_planes_before_relaxing": "SrSe, SrSe at 3.1 Å", "on_the_relaxed_bare_face": "each element's outermost atom lies at a depth of 0.0 Å for Se and 0.1 Å for Sr", "note": "The lattice lengths are the unstrained crystal's, and the bare levels the strained film's.", "hse06_gap_eV": 2.94, "r2scan_rvv10_gap_without_spin_orbit_coupling_eV": 2.6, "spin_orbit_coupling_included": true, "bare_ionisation_energy_eV": 5.03, "bare_electron_affinity_eV": 2.09}, "fit": "4 cells of SrSe(100) on 2 of PdS(001), with [01-1] along [110], in 83.1 Å² and 160 atoms; the film is strained by +3.1% and +3.1% in the plane and −0.8% along its normal", "values": {"valence_offset_eV": -0.07, "conduction_offset_eV": 1.99, "work_of_separation_J_per_m2": 0.73, "shortest_distance_across_A": 2.4, "interface_dipole_eV": -1.3, "alignment": "between types I and II, as the two valence edges are nearly level"}, "standard_errors": {}, "definitions": {"valence_offset_eV": "The film's valence edge less the substrate's.", "conduction_offset_eV": "The film's conduction edge less the substrate's.", "work_of_separation_J_per_m2": "The energy to part the interface into two relaxed slabs, with the film still strained.", "shortest_distance_across_A": "The shortest distance between an atom of the substrate and one of the film.", "interface_dipole_eV": "How far joining raises the film's levels against the substrate's, from where a common vacuum level puts them."}, "search": ["the learned potential PET-MAD, with D3's dispersion, relaxed 32 placings, and has a work of separation of 0.82 J/m² for this one", "PdS(001) is made neutral by a partly filled outer plane, and ends, before relaxing and in 2 cells of its face, in Pd₃, Pd₂S₈ at 1.7 Å", "SrSe ends, before relaxing and in one cell of its face, in SrSe, SrSe at 3.1 Å"], "other_endings": [], "bonding": "shortest distance across 2.40 Å (Se–Pd, the film's atom first); contacts within 1.17 times their covalent radii and 0.7 Å of both atoms' shortest: Se–Pd 3.6 per nm² at 2.40–2.50 Å, Sr–Pd 2.4 per nm² at 3.06–3.54 Å, Sr–S 4.8 per nm² at 3.24–3.48 Å", "structure": {"cell_A": [[6.448, 6.448, 0.0], [-6.448, 6.448, 0.0], [0.0, 0.0, 53.76]], "symbols": "Pd Pd Pd S S S S Pd Pd S S S S Pd Pd Pd Pd Pd Pd S S S S Pd Pd S S S S Pd Pd Pd Pd Pd Pd S S S S Pd Pd S S S S Pd Pd Pd Pd Pd Pd S S S S Pd Pd S S S S Pd Pd Pd Pd Pd Pd S S S S Pd Pd S S S S Pd Pd Pd Pd Pd Pd S S S S Pd Pd S S S S Pd Pd Pd Pd Pd Pd S S S S Pd Pd S S S S Pd Pd Pd Sr Se Sr Se Sr Se Sr Se Sr Se Sr Se Sr Se Sr Se Sr Se Sr Se Sr Se Sr Se Sr Se Sr Se Sr Se Sr Se Sr Se Sr Se Sr Se Sr Se Sr Se Sr Se Sr Se Sr Se", "substrate_atoms": 112, "positions_from_the_learned_potential_A": [[3.25, 3.26, 7.42], [-2.42, 5.81, 7.06], [-3.04, 3.17, 7.48], [2.31, 5.37, 7.65], [-1.88, 7.77, 7.93], [-4.46, 5.19, 7.78], [4.33, 7.51, 7.75], [-0.01, 0.05, 7.88], [0.21, 6.35, 7.82], [1.32, 1.99, 8.04], [-1.2, 10.93, 8.04], [1.33, 8.43, 8.05], [-0.84, 4.19, 7.49], [0.03, 9.65, 9.56], [3.51, 4.94, 9.62], [-3.45, 8.02, 9.68], [0.0, 3.24, 9.48], [-3.1, 4.89, 9.66], [3.01, 7.95, 9.66], [-1.2, 10.89, 11.12], [1.19, 2.03, 11.1], [-1.25, 4.44, 11.05], [1.23, 8.42, 11.13], [-6.44, 6.45, 11.29], [-0.01, 6.42, 11.26], [-1.98, 7.68, 11.44], [1.99, 5.21, 11.4], [4.48, 7.67, 11.44], [-4.46, 5.21, 11.45], [3.22, 6.45, 12.93], [1.66, 3.43, 12.93], [-1.66, 9.47, 12.93], [-3.22, 6.45, 12.93], [1.66, 9.87, 12.93], [-1.66, 3.02, 12.93], [1.98, 5.2, 14.44], [-1.98, 7.69, 14.44], [-4.46, 5.2, 14.44], [4.46, 7.69, 14.44], [0.0, 0.0, 14.58], [0.0, 6.45, 14.58], [1.25, 1.98, 14.72], [-1.25, 10.91, 14.72], [1.25, 8.43, 14.72], [-1.25, 4.46, 14.72], [-0.0, 9.67, 16.23], [3.43, 4.79, 16.23], [-3.43, 8.11, 16.23], [0.0, 3.22, 16.23], [-3.02, 4.79, 16.23], [3.02, 8.11, 16.23], [-1.25, 10.91, 17.75], [1.25, 1.98, 17.75], [-1.25, 4.46, 17.75], [1.25, 8.43, 17.75], [0.0, 0.0, 17.89], [0.0, 6.45, 17.89], [-1.98, 7.69, 18.03], [1.98, 5.2, 18.03], [4.46, 7.69, 18.03], [-4.46, 5.2, 18.03], [3.22, 6.45, 19.54], [1.66, 3.43, 19.54], [-1.66, 9.47, 19.54], [-3.22, 6.45, 19.54], [1.66, 9.87, 19.54], [-1.66, 3.02, 19.54], [1.98, 5.2, 21.06], [-1.98, 7.69, 21.06], [-4.46, 5.2, 21.06], [4.46, 7.69, 21.06], [0.0, 0.0, 21.2], [0.0, 6.45, 21.2], [1.25, 1.98, 21.34], [-1.25, 10.91, 21.34], [1.25, 8.43, 21.34], [-1.25, 4.46, 21.34], [-0.0, 9.67, 22.85], [3.43, 4.79, 22.85], [-3.43, 8.11, 22.85], [0.0, 3.22, 22.85], [-3.02, 4.79, 22.85], [3.02, 8.11, 22.85], [-1.25, 10.89, 24.38], [1.25, 1.99, 24.32], [-1.24, 4.46, 24.38], [1.24, 8.43, 24.37], [0.01, 12.88, 24.53], [-0.01, 6.46, 24.49], [-2.02, 7.65, 24.66], [2.01, 5.28, 24.63], [4.47, 7.7, 24.66], [-4.46, 5.15, 24.66], [3.26, 6.45, 26.21], [1.69, 3.47, 26.03], [-1.67, 9.42, 26.17], [-3.2, 6.34, 26.19], [1.63, 9.85, 26.2], [-1.61, 3.01, 26.18], [2.03, 5.14, 27.82], [-2.02, 7.63, 27.69], [-4.4, 5.09, 27.78], [4.6, 7.65, 27.68], [0.03, 12.69, 27.63], [-0.01, 6.45, 27.87], [1.18, 1.88, 27.6], [-1.14, 10.71, 28.01], [0.96, 8.63, 28.08], [-1.22, 4.4, 28.08], [-3.74, 8.12, 29.2], [0.48, 3.27, 29.23], [2.65, 7.23, 28.84], [0.17, 4.42, 46.61], [-3.06, 4.42, 46.7], [-3.05, 4.42, 43.61], [0.17, 4.42, 43.58], [0.17, 4.42, 40.5], [-3.06, 4.42, 40.5], [-3.06, 4.42, 37.4], [0.17, 4.42, 37.4], [0.16, 4.42, 34.3], [-3.05, 4.42, 34.28], [-3.05, 4.46, 30.74], [0.16, 4.53, 31.31], [3.39, 7.64, 46.61], [0.17, 7.64, 46.7], [0.18, 7.65, 43.61], [3.39, 7.64, 43.58], [3.39, 7.64, 40.5], [0.17, 7.64, 40.5], [0.17, 7.64, 37.4], [3.39, 7.64, 37.4], [3.36, 7.65, 34.29], [0.17, 7.64, 34.3], [0.16, 7.8, 31.08], [3.37, 7.66, 31.22], [-3.06, 7.64, 46.61], [0.17, 1.2, 46.7], [0.18, 1.2, 43.61], [-3.06, 7.64, 43.58], [-3.06, 7.64, 40.5], [0.17, 1.19, 40.5], [0.17, 1.19, 37.4], [-3.06, 7.64, 37.4], [-3.05, 7.64, 34.35], [0.15, 1.2, 34.34], [0.15, 1.05, 31.27], [-2.93, 7.64, 31.42], [0.17, 10.87, 46.61], [3.39, 4.42, 46.7], [3.4, 4.42, 43.61], [0.17, 10.87, 43.58], [0.17, 10.87, 40.5], [3.39, 4.42, 40.5], [3.39, 4.42, 37.4], [0.17, 10.87, 37.4], [0.18, 10.85, 34.29], [3.39, 4.43, 34.28], [3.44, 4.42, 30.91], [0.21, 10.9, 31.3]], "relaxed_positions_A": [[3.25, 3.26, 7.42], [-2.42, 5.81, 7.06], [-3.04, 3.17, 7.48], [2.31, 5.37, 7.65], [-1.88, 7.77, 7.93], [-4.46, 5.19, 7.78], [4.33, 7.51, 7.75], [-0.01, 0.05, 7.88], [0.21, 6.35, 7.82], [1.32, 1.99, 8.04], [-1.2, 10.93, 8.04], [1.33, 8.43, 8.05], [-0.84, 4.19, 7.49], [0.03, 9.65, 9.56], [3.51, 4.94, 9.62], [-3.45, 8.02, 9.68], [0.0, 3.24, 9.48], [-3.1, 4.89, 9.66], [3.01, 7.95, 9.66], [-1.2, 10.89, 11.12], [1.19, 2.03, 11.1], [-1.25, 4.44, 11.05], [1.23, 8.42, 11.13], [-6.44, 6.45, 11.29], [-0.01, 6.42, 11.26], [-1.98, 7.68, 11.44], [1.99, 5.21, 11.4], [4.48, 7.67, 11.44], [-4.46, 5.21, 11.45], [3.22, 6.45, 12.93], [1.66, 3.43, 12.93], [-1.66, 9.47, 12.93], [-3.22, 6.45, 12.93], [1.66, 9.87, 12.93], [-1.66, 3.02, 12.93], [1.98, 5.2, 14.44], [-1.98, 7.69, 14.44], [-4.46, 5.2, 14.44], [4.46, 7.69, 14.44], [0.0, 0.0, 14.58], [0.0, 6.45, 14.58], [1.25, 1.98, 14.72], [-1.25, 10.91, 14.72], [1.25, 8.43, 14.72], [-1.25, 4.46, 14.72], [0.0, 9.67, 16.23], [3.43, 4.79, 16.23], [-3.43, 8.11, 16.23], [0.0, 3.22, 16.23], [-3.02, 4.79, 16.23], [3.02, 8.11, 16.23], [-1.25, 10.91, 17.75], [1.25, 1.98, 17.75], [-1.25, 4.46, 17.75], [1.25, 8.43, 17.75], [0.0, 0.0, 17.89], [0.0, 6.45, 17.89], [-1.98, 7.69, 18.03], [1.98, 5.2, 18.03], [4.46, 7.69, 18.03], [-4.46, 5.2, 18.03], [3.22, 6.45, 19.54], [1.66, 3.43, 19.54], [-1.66, 9.47, 19.54], [-3.22, 6.45, 19.54], [1.66, 9.87, 19.54], [-1.66, 3.02, 19.54], [1.98, 5.2, 21.06], [-1.98, 7.69, 21.06], [-4.46, 5.2, 21.06], [4.46, 7.69, 21.06], [0.0, 0.0, 21.2], [0.0, 6.45, 21.2], [1.25, 1.98, 21.34], [-1.25, 10.91, 21.34], [1.25, 8.43, 21.34], [-1.25, 4.46, 21.34], [0.0, 9.67, 22.85], [3.43, 4.79, 22.85], [-3.43, 8.11, 22.85], [0.0, 3.22, 22.85], [-3.02, 4.79, 22.85], [3.02, 8.11, 22.85], [-1.25, 10.9, 24.38], [1.25, 1.97, 24.32], [-1.24, 4.47, 24.38], [1.24, 8.43, 24.37], [0.01, 12.88, 24.52], [-0.0, 6.46, 24.49], [-2.01, 7.66, 24.65], [2.01, 5.28, 24.64], [4.49, 7.72, 24.64], [-4.46, 5.15, 24.66], [3.29, 6.48, 26.2], [1.65, 3.46, 26.04], [-1.65, 9.42, 26.16], [-3.19, 6.35, 26.18], [1.65, 9.84, 26.21], [-1.61, 3.04, 26.21], [2.04, 5.11, 27.76], [-2.0, 7.64, 27.68], [-4.39, 5.09, 27.76], [4.63, 7.65, 27.66], [0.03, 12.69, 27.66], [0.01, 6.48, 27.86], [1.18, 1.87, 27.63], [-1.18, 10.73, 28.01], [0.98, 8.62, 28.1], [-1.22, 4.43, 28.09], [-3.71, 8.1, 29.21], [0.48, 3.29, 29.23], [2.68, 7.17, 28.82], [0.16, 4.45, 46.61], [-3.07, 4.45, 46.69], [-3.06, 4.45, 43.61], [0.16, 4.45, 43.58], [0.16, 4.44, 40.5], [-3.07, 4.44, 40.5], [-3.07, 4.44, 37.4], [0.16, 4.44, 37.4], [0.15, 4.45, 34.32], [-3.05, 4.43, 34.24], [-3.07, 4.49, 30.79], [0.19, 4.58, 31.31], [3.38, 7.67, 46.61], [0.16, 7.67, 46.69], [0.17, 7.67, 43.61], [3.38, 7.67, 43.58], [3.38, 7.67, 40.5], [0.16, 7.67, 40.5], [0.16, 7.67, 37.4], [3.38, 7.67, 37.4], [3.35, 7.68, 34.31], [0.17, 7.66, 34.28], [0.17, 7.82, 31.13], [3.37, 7.72, 31.16], [-3.06, 7.67, 46.61], [0.16, 1.22, 46.69], [0.17, 1.23, 43.61], [-3.07, 7.67, 43.58], [-3.07, 7.67, 40.5], [0.16, 1.22, 40.5], [0.16, 1.22, 37.4], [-3.07, 7.67, 37.4], [-3.06, 7.66, 34.39], [0.14, 1.23, 34.32], [0.13, 1.06, 31.29], [-2.94, 7.64, 31.44], [0.16, 10.9, 46.61], [3.38, 4.45, 46.69], [3.39, 4.45, 43.61], [0.16, 10.89, 43.58], [0.16, 10.89, 40.5], [3.38, 4.44, 40.5], [3.38, 4.44, 37.4], [0.16, 10.89, 37.4], [0.18, 10.88, 34.3], [3.38, 4.46, 34.24], [3.46, 4.41, 30.99], [0.2, 10.92, 31.29]], "largest_force_eV_per_A": 0.035}, "notes_on_the_results": {"warnings": ["PdS's bare levels, and so the dipole, are those of its partly filled plane, and may be far from a real surface's. So may the line-up, where the crystals hardly bond.", "The joined cell has next to no gap in r²SCAN, so the offsets depend on how the states there are filled.", "Alone, the slab of PdS has rearranged, moving an atom of Pd by 2.1 Å. Its bare levels are that slab's, and the work is measured against it."]}, "run_times": ["structure search with the learned potential PET-MAD and D3 (160 atoms): 330 s on 16 vCPUs (AMD EPYC).", "r²SCAN+rVV10 potentials and edges of a bulk crystal in our DFT code, 2 runs (2 to 16 atoms): 7 to 8 s each on 16 vCPUs (Intel Xeon).", "HSE06 band edges of a bulk crystal in our DFT code, 2 runs (2 to 16 atoms): 6 to 10 s each on 16 vCPUs (AMD EPYC).", "r²SCAN+rVV10 relaxation of a slab in our DFT code, 3 runs (48 to 160 atoms): 27 to 1,138 s each on 16 vCPUs (AMD EPYC, Intel Xeon).", "r²SCAN+rVV10 single point of a slab in our DFT code, 3 runs (48 to 160 atoms): 21 to 185 s each on 16 vCPUs (AMD EPYC, Intel Xeon)."]}